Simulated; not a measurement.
{"formula": "K2GdIrO6", "space_group": "Fm-3m", "property": "plasma frequency and Fermi velocity", "method": {"name": "r²SCAN", "program": "The DFT code and BoltzTraP2 26.3.1", "known_error": "In our tests on 28 metals, its plasma frequencies missed the measured ones by 13% in the median and were mostly too high, most of all in the magnets Fe and FeSn, at 1.7 and 2.6 times the measured."}, "notes": ["BoltzTraP2 interpolated the bands from 56 irreducible k-points. The sums over the Fermi surface are at 300 K, without spin–orbit coupling. The plasma frequency is Drude's, unscreened. All electrons are taken to have one mean free path λ, which isn't calculated. Correlations that make electrons heavier are left out.", "These are the figures of the magnetic order that is given, and can change much with that order.", "The remaining notes are on the crystal's structure and ground state.", "Without a U, r²SCAN can turn an insulating oxide or halide with moments into a metal.", "The magnetic orders were compared without spin–orbit coupling, which is strong on Ir, and can change which is lowest.", "r²SCAN can give a metal moments that are too large, or that the real one lacks, and can choose the wrong order."], "caution": "The crystal's structure or ground state is in some doubt; see the notes after the results.", "values": {"plasma_frequency_eV": 1.93, "rms_fermi_velocity_1e5_m_per_s": 2.15, "resistivity_times_mean_free_path_1e-16_ohm_m2": 30.0, "spin_polarisation_of_current_percent": -76}, "structure": {"cell": {"a": 8.302}, "sites": [["K", "8c", 0.25, 0.25, 0.25], ["Gd", "4a", 0, 0, 0], ["Ir", "4b", 0.5, 0.5, 0.5], ["O", "24e", 0.2721, 0, 0]], "relaxed_in": "r²SCAN", "starting_structure": "a guess, made by putting other elements into another crystal's structure, and relaxing or resizing it with learned potentials"}, "ground_state": {"method": "r²SCAN", "program": "dft", "energy_above_hull_meV_per_atom": 0, "magnetic_order": "ferrimagnetic", "kind_of_order_is_decided_in_this_method": false}, "notes_on_the_results": {"notes": ["The mean plasma frequency is 0.66 eV for the majority spin and 1.81 eV for the minority spin, which add in squares. In these sums the two spins have 0.04 and 0.40 states per eV and atom, with root-mean-square velocities of 2.59 and 2.11 × 10⁵ m/s. With one relaxation time, the current's spin polarisation is 76%, in favour of the minority spin.", "The remaining notes are on the crystal's structure and ground state.", "The magnetic order is undecided, since the lowest states are too close to rank with confidence."]}, "run_times": {"this_property": ["r²SCAN single point with band energies, 3 runs (10 atoms, 864 k-points, spin-polarised): from 6 s (bands at 29 k-points) to 14 s (bands at 320 k-points) on 16 vCPUs (AMD EPYC), summing to 27 s.", "BoltzTraP2, band interpolation and Boltzmann transport, 2 runs (10 atoms, 6 bands): 4 s (29 irreducible k-points) and 4 s (56 irreducible k-points) on 4 vCPUs (AMD EPYC).", "Together these used 7.7 vCPU-minutes."]}}